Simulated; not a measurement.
{"formula": "Ra2Pt3O8", "space_group": "C2/m", "property": "orbital make-up of the electronic states", "method": {"name": "r²SCAN, with Löwdin's projections of the states", "program": "our DFT code", "known_error": "In our tests on 61 crystals, our DFT code and VASP agreed within 0.05 eV on a centre and 1 point on a share nine times in ten, but another choice of orbitals often changes a share by 10 to 60% of itself, and typically moves a centre by 0.1 eV, or by 0.3 for an early metal's d and 0.7 for a metal's p."}, "notes": ["Our DFT code projects the states on free atoms' orbitals, made orthogonal by Löwdin's method, and our own script averages over energy, so counts and shares are approximate.", "A shell's centre is the mean energy of the middle 80% of its filled states, over all its element's atoms, and its marks are the means around their 10% and 90% points. Its count includes its share of the bonds, so a formally empty shell has one too.", "What a shell has below the lowest energy that is counted, as in the 2s bands of N, O and F, is left out, so its count can be short.", "Energies are from the valence-band top, and states are counted down to −12 eV. A shell may have gaps between its marks, so its centre is a mean and needn't be a level. Weight in a distant band can pull a mark far out, and the centre too.", "The shares of the highest filled and the lowest empty state are means over any states that are degenerate with them. Those within 0.3 eV can differ, since a flatter band nearby can outweigh that state.", "The rest of the states lies in shells that aren't named, such as most elements' outer s, or in no orbital, as between the atoms. Most metals' empty p shells aren't projected on, so their neighbours' counts and shares take in part of that weight.", "The empty d shell of Ra is projected on for the shares, and not for the counts.", "The d shell of Ra is wide enough to take in part of the neighbours' states, so its weight in the filled states can be too high.", "These states are calculated without spin–orbit coupling, which would split Pt 5d.", "The remaining notes are on the crystal's structure and ground state.", "Rough estimates, from structures that learned potentials relaxed, put some other structures of this formula higher, and DFT didn't calculate them.", "Nearly all the compounds of Ra from which the hull is built are copies of like elements' compounds, so a missing competing phase is likelier than usual."], "caution": "The crystal's structure or ground state is in some doubt; see the notes after the results.", "values": {"filled_shells": {"Pt 5d": {"electrons_per_atom": 7.7, "centre_eV": -4.29, "lower_mark_eV": -7.3, "upper_mark_eV": -1.1}, "O 2p": {"electrons_per_atom": 5.0, "centre_eV": -4.15, "lower_mark_eV": -7.3, "upper_mark_eV": -1.3}}, "shares_within_0.3_eV_of_the_valence_band_top_percent": {"O 2p": 56, "Pt 5d": 37, "Ra 6d": 2, "the rest": 5}, "shares_within_0.3_eV_of_the_conduction_band_bottom_percent": {"Pt 5d": 50, "O 2p": 33, "Ra 6d": 5, "the rest": 11}, "shares_of_the_highest_filled_state_percent": {"O 2p": 57, "Pt 5d": 36, "Ra 6d": 1, "the rest": 7}, "shares_of_the_lowest_empty_state_percent": {"Pt 5d": 50, "O 2p": 29, "Ra 6d": 8, "the rest": 13}}, "structure": {"cell": {"a": 12.665, "b": 6.373, "c": 5.469, "beta": 109.85}, "sites": [["Ra", "4i", 0.2816, 0, 0.8239], ["Pt", "2a", 0, 0, 0], ["Pt", "4h", 0, 0.2515, 0.5], ["O", "4i", 0.0816, 0, 0.3961], ["O", "4i", 0.4111, 0, 0.5474], ["O", "8j", 0.0892, 0.2209, 0.8847]], "relaxed_in": "r²SCAN", "starting_structure": "a guess, made by putting other elements into another crystal's structure, with its cell estimated from like compounds, by learned potentials and a fit to DFT's volumes"}, "ground_state": {"method": "r²SCAN", "program": "our DFT code", "energy_above_hull_meV_per_atom": 54, "magnetic_order": "none"}, "notes_on_the_results": {"notes": ["The remaining notes are on the crystal's structure and ground state.", "In our tests on compounds of Rh, Ir, Pd, Pt or Au with oxygen or a halogen, so narrow a gap in r²SCAN was typically 45 to 65% narrower than HSE06's, which may itself be too wide."]}, "run_times": {"this_property": ["Our DFT code, r²SCAN single point with density of states, 2 runs (13 atoms, 5×5×5 k-mesh, 1,100-point k-mesh for the density of states): 50 to 52 s each on 16 vCPUs (Intel Xeon).", "Of these, the runs added for the analysis of the shells (methods run: r²SCAN) used 13 vCPU-minutes.", "Of these, the runs added for the analysis of the band edges (methods run: r²SCAN) used 14 vCPU-minutes.", "A calculation may also rest on runs that weren't added for it."]}}